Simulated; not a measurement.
{"material": "F-43m BN(110) on F-43m BeS(110)", "family": "junctions of semiconductors and insulators", "design": {"substrate": "BeS", "film": "BN F-43m", "fit": 1}, "method": "One abrupt interface between two stoichiometric slabs in vacuum, at 0 K, with the film strained to the substrate. Indices are on the axes of each space group's standard setting. Each crystal was relaxed beforehand in r²SCAN+rVV10 in VASP. The learned potential PET-MAD ranked its faces and endings, and with D3 chose the arrangement, and but for magnetic metals and some other magnets set the film's thinning and inner displacements and each slab's far face, which DFT holds as they are. r²SCAN+rVV10 in our DFT code (PAW, 480 eV, dipole correction) relaxed up to 6 Å on each side of the interface, and the same atoms of each slab alone, for up to three pairs of endings. The values are those of the pair with the highest work of separation less the cost of its two cuts, which is the potential's less what the bare slabs gain in DFT. Band edges are those of the unstrained bulk crystals in HSE06, plus any spin–orbit shift from r²SCAN in VASP, lined up by the atoms' potentials in each slab's middle, and followed to the interface along any field there.", "check_against_measurements": {"summary": "The valence offsets were compared with published measurements on 103 pairs, whatever face was measured, and the conduction offsets on 40, many of them derived from measured gaps. They were 0.91 and 0.93 eV off (root mean square). Half of the valence offsets were within 0.38 eV, but 19 missed by over 1 eV, and the worst by 3.9 eV. Sorted afterwards, those with a face that is said to be made neutral by a partly filled plane, or with a warning of a field, did no better than predicting no change, and those with a gap of over 6 eV were about 1.2 eV off. The work and the dipole are unchecked. About a fifth of the library was added after this comparison: most of its magnets, ordered alloys and semimetals, every crystal of over 24 atoms, and those with Pr, Nd or a noble gas.", "properties": {"valence offset": {"bar": "missed, with a mean error in a change of 0.92 eV, against a bar of 0.35 and 1.76 for predicting no change", "least_change_taken_as_resolved": "0.95 eV"}, "conduction offset": {"bar": "missed, with a mean error in a change of 0.70 eV, against a bar of 0.35 and 1.42 for predicting no change", "least_change_taken_as_resolved": "0.95 eV"}}}, "known_limit": "Our DFT code often warns that a k-mesh, which is shifted off Γ, lacks the crystal's symmetry. For 107 bulk crystals with that warning, the HSE06 gaps were within 0.1 eV of VASP's. Its effect on the slabs is untested.", "warnings": ["Nothing tests how far the two crystals would react in time, or whether this interface could be grown. Other faces, endings or oxygen contents can give very different values."], "substrate": {"formula": "BeS", "space_group": "F-43m", "lattice_lengths_A": [4.865, 4.865, 4.865], "face": "(110)", "cells_in_the_ending": 1, "outer_planes_before_relaxing": "BeS, BeS at 1.7 Å", "on_the_relaxed_bare_face": "each element's outermost atom lies at a depth of 0.0 Å for S and 0.5 Å for Be", "hse06_gap_eV": 4.08, "r2scan_rvv10_gap_without_spin_orbit_coupling_eV": 3.53, "spin_orbit_coupling_included": false, "bare_ionisation_energy_eV": 7.18, "bare_electron_affinity_eV": 3.1}, "film": {"formula": "BN", "space_group": "F-43m", "lattice_lengths_A": [3.611, 3.611, 3.611], "face": "(110)", "cells_in_the_ending": 1, "outer_planes_before_relaxing": "BN, BN at 1.3 Å, BN at 2.6 Å", "on_the_relaxed_bare_face": "each element's outermost atom lies at a depth of 0.0 Å for N and 0.2 Å for B", "note": "The lattice lengths are the unstrained crystal's, and the bare levels the strained film's.", "hse06_gap_eV": 5.79, "r2scan_rvv10_gap_without_spin_orbit_coupling_eV": 4.96, "spin_orbit_coupling_included": false, "bare_ionisation_energy_eV": 7.84, "bare_electron_affinity_eV": 2.04}, "fit": "2 cells of BN(110) on 1 of BeS(110), with [001] along [1-10], in 16.7 Å² and 66 atoms; the film is strained by −4.7% and −4.7% in the plane and +1.0% along its normal", "values": {"valence_offset_eV": -0.34, "conduction_offset_eV": 1.37, "work_of_separation_J_per_m2": 1.12, "shortest_distance_across_A": 1.73, "interface_dipole_eV": 0.32, "alignment": "straddling (type I), with the lower conduction edge in BeS and the higher valence edge in BeS"}, "standard_errors": {}, "definitions": {"valence_offset_eV": "The film's valence edge less the substrate's.", "conduction_offset_eV": "The film's conduction edge less the substrate's.", "work_of_separation_J_per_m2": "The energy to part the interface into two relaxed slabs, with the film still strained.", "shortest_distance_across_A": "The shortest distance between an atom of the substrate and one of the film.", "interface_dipole_eV": "How far joining raises the film's levels against the substrate's, from where a common vacuum level puts them."}, "search": ["the learned potential PET-MAD, with D3's dispersion, relaxed 32 placings, and has a work of separation of 1.35 J/m² for this one", "BeS ends, before relaxing and in one cell of its face, in BeS, BeS at 1.7 Å", "BN ends, before relaxing and in one cell of its face, in BN, BN at 1.3 Å, BN at 2.6 Å"], "other_endings": [], "bonding": "shortest distance across 1.73 Å (N–Be, the film's atom first); contacts within 1.17 times their covalent radii and 0.7 Å of both atoms' shortest: N–Be 6.0 per nm² at 1.73 Å, B–S 6.0 per nm² at 2.00 Å", "structure": {"cell_A": [[3.44, 0.0, 0.0], [0.0, 4.865, 0.0], [0.0, 0.0, 46.08]], "symbols": "Be S Be S Be S Be S Be S Be S Be S Be S Be S Be S Be S B N B N B N B N B N B N B N B N B N B N B N B N B N B N B N B N B N B N B N B N B N B N", "substrate_atoms": 22, "positions_from_the_learned_potential_A": [[3.44, 4.53, 7.6], [1.72, 3.59, 7.11], [1.72, 2.43, 8.86], [0.0, 1.22, 8.91], [0.0, 4.86, 10.64], [1.72, 3.64, 10.61], [1.72, 2.43, 12.34], [0.0, 1.22, 12.34], [0.0, 0.0, 14.06], [1.72, 3.65, 14.06], [1.72, 2.43, 15.78], [0.0, 1.22, 15.78], [0.0, 0.0, 17.5], [1.72, 3.65, 17.5], [1.72, 2.43, 19.22], [0.0, 1.22, 19.22], [3.44, 0.0, 20.93], [1.72, 3.66, 20.92], [1.71, 2.39, 22.58], [3.43, 1.24, 22.64], [3.42, 4.81, 24.29], [1.75, 3.7, 24.17], [0.94, 1.18, 38.72], [0.26, 2.4, 38.97], [2.84, 2.4, 37.67], [1.98, 1.18, 37.64], [1.12, 1.18, 36.32], [0.25, 2.4, 36.34], [2.84, 2.4, 35.05], [1.97, 1.18, 35.05], [1.12, 1.18, 33.76], [0.25, 2.4, 33.76], [2.84, 2.4, 32.48], [1.97, 1.18, 32.48], [1.12, 1.18, 31.19], [0.25, 2.4, 31.19], [2.84, 2.4, 29.9], [1.97, 1.18, 29.9], [1.12, 1.18, 28.64], [0.25, 2.4, 28.62], [2.85, 2.41, 27.31], [1.98, 1.18, 27.34], [0.94, 1.2, 26.29], [0.25, 2.38, 26.05], [0.94, 3.61, 38.72], [0.26, 4.83, 38.97], [2.84, 4.83, 37.67], [1.98, 3.61, 37.64], [1.12, 3.61, 36.32], [0.25, 4.83, 36.34], [2.84, 4.83, 35.05], [1.97, 3.61, 35.05], [1.12, 3.61, 33.76], [0.25, 4.83, 33.76], [2.84, 4.83, 32.48], [1.97, 3.61, 32.48], [1.12, 3.61, 31.19], [0.25, 4.83, 31.19], [2.84, 4.83, 29.9], [1.97, 3.61, 29.9], [1.13, 3.61, 28.61], [0.25, 4.83, 28.6], [2.83, 4.82, 27.3], [1.98, 3.61, 27.29], [1.08, 3.58, 26.01], [0.27, 4.85, 26.0]], "relaxed_positions_A": [[3.44, 4.53, 7.6], [1.72, 3.59, 7.11], [1.72, 2.43, 8.86], [0.0, 1.22, 8.91], [0.0, 4.86, 10.64], [1.72, 3.64, 10.61], [1.72, 2.43, 12.34], [0.0, 1.22, 12.34], [0.0, 0.0, 14.06], [1.72, 3.65, 14.06], [1.72, 2.43, 15.78], [0.0, 1.22, 15.78], [0.0, 0.0, 17.5], [1.72, 3.65, 17.5], [1.72, 2.43, 19.22], [0.0, 1.22, 19.22], [3.44, -0.0, 20.93], [1.72, 3.65, 20.92], [1.71, 2.38, 22.59], [3.43, 1.23, 22.65], [3.42, 4.81, 24.32], [1.74, 3.69, 24.18], [0.94, 1.19, 38.78], [0.27, 2.41, 39.03], [2.84, 2.41, 37.72], [1.98, 1.19, 37.7], [1.13, 1.19, 36.38], [0.25, 2.41, 36.4], [2.85, 2.41, 35.11], [1.97, 1.19, 35.11], [1.13, 1.19, 33.82], [0.25, 2.41, 33.82], [2.85, 2.41, 32.53], [1.97, 1.19, 32.53], [1.13, 1.19, 31.24], [0.25, 2.41, 31.24], [2.85, 2.41, 29.95], [1.97, 1.19, 29.95], [1.12, 1.19, 28.68], [0.25, 2.41, 28.67], [2.84, 2.41, 27.34], [1.98, 1.19, 27.38], [0.95, 1.21, 26.32], [0.25, 2.39, 26.08], [0.94, 3.63, 38.78], [0.27, 4.84, 39.03], [2.84, 4.84, 37.72], [1.98, 3.63, 37.7], [1.13, 3.63, 36.38], [0.25, 4.84, 36.4], [2.85, 4.84, 35.11], [1.97, 3.62, 35.11], [1.13, 3.62, 33.82], [0.25, 4.84, 33.82], [2.85, 4.84, 32.53], [1.97, 3.62, 32.53], [1.13, 3.62, 31.24], [0.25, 4.84, 31.24], [2.85, 4.84, 29.95], [1.97, 3.62, 29.95], [1.13, 3.62, 28.65], [0.25, 4.84, 28.65], [2.83, 4.83, 27.34], [1.98, 3.63, 27.33], [1.07, 3.59, 26.06], [0.28, 4.86, 26.03]], "largest_force_eV_per_A": 0.023}, "run_times": ["structure search with the learned potential PET-MAD and D3 (66 atoms): 164 s on 16 vCPUs (AMD EPYC).", "r²SCAN+rVV10 potentials and edges of a bulk crystal in our DFT code, 2 runs (2 atoms): 4 to 5 s each on 16 vCPUs (AMD EPYC).", "HSE06 band edges of a bulk crystal in our DFT code, 2 runs (2 atoms): 6 s each on 16 vCPUs (AMD EPYC).", "r²SCAN+rVV10 relaxation of a slab in our DFT code, 3 runs (22 to 66 atoms): 27 to 109 s each on 16 vCPUs (Intel Xeon).", "r²SCAN+rVV10 single point of a slab in our DFT code, 3 runs (22 to 66 atoms): 13 to 44 s each on 16 vCPUs (AMD EPYC, Intel Xeon)."]}